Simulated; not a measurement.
{"subject": "Diffusion of B as an interstitial, or on a site beside an interstitial Si atom, at charge 0, along the Σ3 (112)[1-10] symmetric tilt boundary of Si (diamond)", "series": ["Interstitials diffusing along the Σ3 (112)[1-10] symmetric tilt boundary of Si (diamond), in which the moving element or its charge changes", "Diffusion of B as an interstitial, or on a site beside an interstitial Si atom, at charge 0, along grain boundaries of Si (diamond), in which the boundary changes"], "method": "Plane-wave PAW r²SCAN, at a cutoff of 300 eV, with no spin–orbit coupling, zero-point energy, tunnelling or entropy. The periodic cell has 224 sites and one defect, 10.2 Å from its images. Its size is fixed, as are the atoms at its second boundary, 15.9 Å away. The perfect crystal's cell has 216 sites, and meshes that are about as dense. A learned potential proposed the defect's forms and the hops between them, some of several atoms at once, within about 4.5 Å of the boundary. An optimiser of ours then relaxed on r²SCAN's forces the forms that might be lowest, and the forms and saddles of the lowest routes, aiming at 0.03 eV/Å, on 3 k-points and with a Gaussian smearing of 0.01 eV. It passed by those of the host's hops that the potential, corrected by the case's DFT results, put about 0.3 eV or more under their route's top. For some lesser hop it found only a path that stays under the route's top, and no saddle. Hops in which atoms pass from site to site in a ring round the cell were left out. Each relaxed hop was traced from end to end, in steps that move no atom by more than about 0.7 Å, so a short one may have no points but its ends and its top. No frequencies were calculated. Each energy is a single point on 3 k-points, with a search for lower electronic states, extrapolated from a smearing of 0.01 eV. In the hybrids that search is the program's lighter one. The other methods are such single points on r²SCAN's deciding structures, on 3 k-points, scaled to their own volume of Si: HSE06 (300 eV, lengths × 0.999), DD-PBE0 (300 eV, lengths × 1.0024) and PBEsol (300 eV, lengths × 0.9978). Lengths, charges and moments are r²SCAN's. DD-PBE0 is a dielectric-dependent hybrid, whose share of exact exchange, 0.085, is one over r²SCAN's electronic permittivity of the host. Levels are means over the k-points, counted from the perfect crystal's valence edge. One with little share near the defect is the host's. A route is a chain of hops that carries B on without end, at least partly along the named direction, and its migration barrier is its highest point over that defect's lowest form. A guest and its vacancy or extra atom travel together, within about half the cell's width, so routes on which they part are left out. Each migration barrier counts from the lowest state in its own cell, so where the boundary binds the mover it can have a higher one than the crystal and still carry more.", "known_errors": "In random cases with a gap, a second search, twice as hard and on another potential, changed the easiest direction's value by 0.14 eV on average (10% of the mean value), and by over 0.1 eV in 2 of 12, and the other direction's by 0.05 eV on average (3% of the mean value), and by over 0.1 eV in 1 of 10. In tests, mostly of metals' grain boundaries, a new search in a cell of about twice the area changed the easiest direction's value by 0.15 eV on average (8% of the mean value), and by over 0.1 eV in 7 of 12, and the other direction's by 0.13 eV on average (6% of the mean value), and by over 0.1 eV in 3 of 11. One ordered boundary or interface at 0 K isn't a real one, which is more disordered and has many routes.", "lab_check": "Too few measurements could be compared to pass or fail our migration barriers in semiconductors. The mean error of r²SCAN was 1.39 eV for 5 activation energies of guests in polycrystalline Si, two of them of one guest (51% of their size, with 4 of ours too low). A dopant's measured one includes the cost of forming the defect that carries it, which a migration barrier doesn't. Counted instead from the dopant on its site, as we did only afterwards, As's two values are 30 and 33% too low.", "clean_boundary": {"method": "r²SCAN", "crystal": "diamond", "sigma": 3, "disorientation_deg": 60.0, "energy_J_m2": 0.426, "excess_volume_A": 0.39, "work_of_separation_J_m2": 2.94, "roomiest_hole_radius_A": 3.09, "roomiest_hole_radius_in_the_bulk_A": 2.36, "repeat_in_coincidence_cells": 2, "found_by": "A search of 14,208 trials on interatomic potentials, ranked by the learned PET-MAD, varied the grains' slide, the boundary's number of atoms and its repeat, at the crystal's composition. r²SCAN relaxed the lowest candidates, and this is the lowest of those that ended soundly, or the simplest that ties with it.", "potential's_drop_across_each_grain_of_this_cell_V": 0.13}, "gap_of_the_perfect_crystal_eV": {"r²SCAN": 0.77, "HSE06": 1.13, "DD-PBE0": 0.99, "PBEsol": 0.47}, "doubts": ["Some of these results are doubtful; see the notes after them."], "in_the_perfect_crystal": [{"defect": "B as an interstitial, or on a site beside an interstitial Si atom", "searched": {"PET-MAD": {"starts": 104, "forms": 9, "paths": 348}, "r²SCAN": {"forms": 4, "paths": 3, "further_tops_looked_at": 17}}, "forms": [{"form": "A", "B": {"neighbours_A": {"Si": [2.02, 2.09, 2.24, 2.25, 2.25]}, "next_atom_beyond_those_A": 3.74, "Voronoi_volume_A3": 14.6, "from_the_nearest_Si_site_A": 0.06, "Bader_charge_e": -1.57, "moment_muB": 0.0}, "Si_atom_farthest_off_a_site": {"neighbours_A": {"B": [2.02]}, "next_atom_beyond_those_A": 2.5, "Voronoi_volume_A3": 14.7, "from_the_nearest_Si_site_A": 1.96}, "B_to_that_A": 2.02, "host_atoms_well_off_their_sites": 1, "levels": {"r²SCAN": {"highest_filled": {"eV": 0.93, "share_near_the_defect": 0.15}, "lowest_empty": {"eV": 1.0, "share_near_the_defect": 0.19}}, "HSE06": {"highest_filled": {"eV": 1.29, "share_near_the_defect": 0.16}, "lowest_empty": {"eV": 1.36, "share_near_the_defect": 0.18}}}, "over_the_lowest_form_eV": {"r²SCAN": 0.0}}, {"form": "B", "B": {"neighbours_A": {"Si": [1.85, 1.94, 1.94]}, "next_atom_beyond_those_A": 3.24, "Voronoi_volume_A3": 16.5, "from_the_nearest_Si_site_A": 1.16, "Bader_charge_e": -2.13, "moment_muB": 0.32}, "levels": {"r²SCAN": {"highest_filled": {"eV": 0.52, "share_near_the_defect": 0.42}, "lowest_empty": {"eV": 0.77, "share_near_the_defect": 0.3}, "cell_moment_muB": 1.0}}, "over_the_lowest_form_eV": {"r²SCAN": 0.09}}, {"form": "C", "B": {"neighbours_A": {"Si": [2.19, 2.19, 2.19, 2.31, 2.31, 2.31]}, "next_atom_beyond_those_A": 3.33, "Voronoi_volume_A3": 14.3, "from_the_nearest_Si_site_A": 2.23, "Bader_charge_e": -0.76, "moment_muB": 0.28}, "levels": {"r²SCAN": {"highest_filled": {"eV": 0.09, "share_near_the_defect": 0.41}, "lowest_empty": {"eV": 0.71, "share_near_the_defect": 0.33}, "cell_moment_muB": 1.0}}, "over_the_lowest_form_eV": {"r²SCAN": 0.19}}], "main_hops": [{"hop": 1, "between_forms": ["B", "A"], "atoms_that_move_A": [["Si", 1.66], ["B", 1.13]], "B_at_the_top": {"neighbours_A": {"Si": [1.92, 1.97, 2.04]}, "next_atom_beyond_those_A": 2.77, "Voronoi_volume_A3": 17.5, "Bader_charge_e": -1.81, "moment_muB": 0.12}, "levels": {"r²SCAN": {"highest_filled": {"eV": 0.24, "share_near_the_defect": 0.54}, "lowest_empty": {"eV": 0.6, "share_near_the_defect": 0.49}, "cell_moment_muB": 1.0}}, "top_over_its_two_ends_eV": {"r²SCAN": [0.11, 0.2]}, "top_over_the_lowest_form_eV": {"r²SCAN": 0.2}}, {"hop": 2, "between_forms": ["B", "C"], "atoms_that_move_A": [["B", 1.37]], "B_at_the_top": {"neighbours_A": {"Si": [1.98, 2.01, 2.01]}, "next_atom_beyond_those_A": 2.58, "Voronoi_volume_A3": 14.7, "moment_muB": 0.3}, "levels": {"r²SCAN": {"highest_filled": {"eV": 0.08, "share_near_the_defect": 0.49}, "lowest_empty": {"eV": 0.77, "share_near_the_defect": 0.31}, "cell_moment_muB": 1.0}, "HSE06": {"highest_filled": {"eV": 0.22, "share_near_the_defect": 0.51}, "lowest_empty": {"eV": 1.11, "share_near_the_defect": 0.33}, "cell_moment_muB": 1.0}}, "top_over_its_two_ends_eV": {"r²SCAN": [0.18, 0.08]}, "top_over_the_lowest_form_eV": {"r²SCAN": 0.27}}], "lowest_route_in_any_direction": {"hops_in_a_repeat": 4, "repeat_A": 3.85, "highest_hop": 2, "migration_barrier_eV": {"r²SCAN": 0.27, "HSE06": 0.32, "DD-PBE0": 0.39, "PBEsol": 0.73}}}], "at_the_boundary": [{"defect": "B as an interstitial, or on a site beside an interstitial Si atom", "searched": {"PET-MAD": {"starts": 346, "forms": 278, "paths": 539}, "r²SCAN": {"forms": 56, "paths": 32, "further_tops_looked_at": 89}}, "forms": [{"form": "A", "B": {"height_A": 1.7, "neighbours_A": {"Si": [2.05, 2.06, 2.07, 2.09]}, "next_atom_beyond_those_A": 2.99, "Voronoi_volume_A3": 14.9, "from_the_nearest_Si_site_A": 0.48, "moment_muB": 0.19}, "Si_atom_farthest_off_a_site": {"height_A": 0.51, "neighbours_A": {"B": [2.09], "Si": [2.38, 2.46, 2.69]}, "next_atom_beyond_those_A": 3.02, "Voronoi_volume_A3": 23.2, "from_the_nearest_Si_site_A": 1.81}, "B_to_that_A": 2.09, "host_atoms_well_off_their_sites": 1, "levels": {"r²SCAN": {"highest_filled": {"eV": -0.06, "share_near_the_defect": 0.47}, "lowest_empty": {"eV": 0.41, "share_near_the_defect": 0.51}, "cell_moment_muB": 1.0}, "HSE06": {"highest_filled": {"eV": -0.0, "share_near_the_defect": 0.49}, "lowest_empty": {"eV": 0.74, "share_near_the_defect": 0.52}, "cell_moment_muB": 1.0}}, "over_the_lowest_form_eV": {"r²SCAN": 0.0}}, {"form": "B", "B": {"height_A": 2.22, "neighbours_A": {"Si": [2.08, 2.08, 2.13, 2.18, 2.23]}, "next_atom_beyond_those_A": 3.62, "Voronoi_volume_A3": 13.6, "from_the_nearest_Si_site_A": 0.06, "moment_muB": 0.04}, "Si_atom_farthest_off_a_site": {"height_A": 1.26, "neighbours_A": {"B": [2.08]}, "next_atom_beyond_those_A": 2.56, "Voronoi_volume_A3": 23.6, "from_the_nearest_Si_site_A": 2.05}, "B_to_that_A": 2.08, "host_atoms_well_off_their_sites": 1, "levels": {"r²SCAN": {"highest_filled": {"eV": 0.2, "share_near_the_defect": 0.54}, "lowest_empty": {"eV": 0.83, "share_near_the_defect": 0.43}, "cell_moment_muB": 1.0}, "HSE06": {"highest_filled": {"eV": 0.31, "share_near_the_defect": 0.55}, "lowest_empty": {"eV": 1.18, "share_near_the_defect": 0.44}, "cell_moment_muB": 1.0}}, "over_the_lowest_form_eV": {"r²SCAN": 0.0}}, {"form": "C", "B": {"height_A": 0.52, "neighbours_A": {"Si": [2.0, 2.04, 2.09, 2.19]}, "next_atom_beyond_those_A": 3.1, "Voronoi_volume_A3": 15.4, "from_the_nearest_Si_site_A": 0.51, "moment_muB": 0.23}, "Si_atom_farthest_off_a_site": {"height_A": 0.44, "neighbours_A": {"B": [2.0], "Si": [2.39]}, "next_atom_beyond_those_A": 2.65, "Voronoi_volume_A3": 25.3, "from_the_nearest_Si_site_A": 1.65}, "B_to_that_A": 2.0, "host_atoms_well_off_their_sites": 1, "levels": {"r²SCAN": {"highest_filled": {"eV": 0.16, "share_near_the_defect": 0.55}, "lowest_empty": {"eV": 0.68, "share_near_the_defect": 0.53}, "cell_moment_muB": 1.0}}, "over_the_lowest_form_eV": {"r²SCAN": 0.53}}, {"form": "D", "B": {"height_A": 0.42, "neighbours_A": {"Si": [2.01, 2.01, 2.1, 2.14]}, "next_atom_beyond_those_A": 3.31, "Voronoi_volume_A3": 17.3, "from_the_nearest_Si_site_A": 0.75, "moment_muB": 0.3}, "Si_atom_farthest_off_a_site": {"height_A": 0.37, "neighbours_A": {"B": [2.01], "Si": [2.37, 2.45, 2.46, 2.7]}, "next_atom_beyond_those_A": 3.02, "Voronoi_volume_A3": 17.0, "from_the_nearest_Si_site_A": 1.52}, "B_to_that_A": 2.01, "host_atoms_well_off_their_sites": 1, "levels": {"r²SCAN": {"highest_filled": {"eV": -0.08, "share_near_the_defect": 0.56}, "lowest_empty": {"eV": 0.55, "share_near_the_defect": 0.57}, "cell_moment_muB": 1.0}}, "over_the_lowest_form_eV": {"r²SCAN": 0.63}}, {"form": "E", "B": {"height_A": 0.77, "neighbours_A": {"Si": [1.99, 2.0, 2.02, 2.04]}, "next_atom_beyond_those_A": 3.21, "Voronoi_volume_A3": 17.4, "from_the_nearest_Si_site_A": 1.71, "moment_muB": 0.37}, "levels": {"r²SCAN": {"highest_filled": {"eV": 0.04, "share_near_the_defect": 0.47}, "lowest_empty": {"eV": 0.92, "share_near_the_defect": 0.36}, "cell_moment_muB": 1.0}}, "over_the_lowest_form_eV": {"r²SCAN": 0.67}}, {"form": "F", "B": {"height_A": 0.28, "neighbours_A": {"Si": [1.91, 1.96, 1.97]}, "next_atom_beyond_those_A": 3.27, "Voronoi_volume_A3": 20.0, "from_the_nearest_Si_site_A": 1.03, "moment_muB": 0.04}, "host_atoms_well_off_their_sites": 1, "levels": {"r²SCAN": {"highest_filled": {"eV": 0.07, "share_near_the_defect": 0.41}, "lowest_empty": {"eV": 0.85, "share_near_the_defect": 0.37}, "cell_moment_muB": 1.0}}, "over_the_lowest_form_eV": {"r²SCAN": 0.92}}], "main_hops": [{"hop": 1, "between_forms": ["one that isn't listed", "one that isn't listed"], "atoms_that_move_A": [["B", 1.67]], "B_at_the_top": {"height_A": 0.05, "neighbours_A": {"Si": [2.03, 2.11, 2.14, 2.31]}, "next_atom_beyond_those_A": 2.61, "Voronoi_volume_A3": 19.7, "moment_muB": 0.14}, "levels": {"r²SCAN": {"highest_filled": {"eV": 0.35, "share_near_the_defect": 0.48}, "lowest_empty": {"eV": 0.71, "share_near_the_defect": 0.44}, "cell_moment_muB": 1.0}}, "top_over_the_lowest_form_eV": {"r²SCAN": 1.04}}, {"hop": 2, "between_forms": ["one that isn't listed", "one that isn't listed"], "atoms_that_move_A": [["Si", 2.28], ["B", 1.61]], "B_at_the_top": {"height_A": 0.07, "neighbours_A": {"Si": [1.94, 1.96, 2.11]}, "next_atom_beyond_those_A": 2.7, "Voronoi_volume_A3": 18.8, "moment_muB": 0.38}, "levels": {"r²SCAN": {"highest_filled": {"eV": 0.03, "share_near_the_defect": 0.62}, "lowest_empty": {"eV": 0.88, "share_near_the_defect": 0.48}, "cell_moment_muB": 1.0}}, "top_over_the_lowest_form_eV": {"r²SCAN": 1.08}}, {"hop": 3, "between_forms": ["D", "one that isn't listed"], "atoms_that_move_A": [["Si", 1.68], ["B", 1.56]], "B_at_the_top": {"height_A": 0.35, "neighbours_A": {"Si": [1.9, 2.0, 2.06, 2.06]}, "next_atom_beyond_those_A": 3.36, "Voronoi_volume_A3": 15.8, "moment_muB": 0.04}, "levels": {"r²SCAN": {"highest_filled": {"eV": 0.42, "share_near_the_defect": 0.56}, "lowest_empty": {"eV": 0.95, "share_near_the_defect": 0.37}, "cell_moment_muB": 1.0}, "HSE06": {"highest_filled": {"eV": 0.56, "share_near_the_defect": 0.58}, "lowest_empty": {"eV": 1.29, "share_near_the_defect": 0.39}, "cell_moment_muB": 1.0}}, "top_over_the_lowest_form_eV": {"r²SCAN": 1.09}}, {"hop": 4, "between_forms": ["E", "D"], "atoms_that_move_A": [["B", 1.34], ["Si", 1.07]], "B_at_the_top": {"height_A": 0.08, "neighbours_A": {"Si": [1.94, 1.96, 2.11]}, "next_atom_beyond_those_A": 2.69, "Voronoi_volume_A3": 18.8, "moment_muB": 0.38}, "levels": {"r²SCAN": {"highest_filled": {"eV": 0.03, "share_near_the_defect": 0.62}, "lowest_empty": {"eV": 0.86, "share_near_the_defect": 0.46}, "cell_moment_muB": 1.0}, "HSE06": {"highest_filled": {"eV": 0.1, "share_near_the_defect": 0.64}, "lowest_empty": {"eV": 1.22, "share_near_the_defect": 0.48}, "cell_moment_muB": 1.0}}, "top_over_its_two_ends_eV": {"r²SCAN": [0.42, 0.46]}, "top_over_the_lowest_form_eV": {"r²SCAN": 1.09}}, {"hop": 5, "between_forms": ["one that isn't listed", "one that isn't listed"], "atoms_that_move_A": [["Si", 1.48], ["B", 0.87]], "B_at_the_top": {"height_A": 2.48, "neighbours_A": {"Si": [1.88, 2.02, 2.03]}, "next_atom_beyond_those_A": 2.54, "Voronoi_volume_A3": 16.4, "moment_muB": 0.03}, "levels": {"r²SCAN": {"highest_filled": {"eV": -0.15, "share_near_the_defect": 0.52}, "lowest_empty": {"eV": 0.63, "share_near_the_defect": 0.52}, "cell_moment_muB": 1.0}, "HSE06": {"highest_filled": {"eV": -0.09, "share_near_the_defect": 0.54}, "lowest_empty": {"eV": 0.93, "share_near_the_defect": 0.54}, "cell_moment_muB": 1.0}}, "top_over_the_lowest_form_eV": {"r²SCAN": 1.22}}, {"hop": 6, "between_forms": ["F", "C"], "atoms_that_move_A": [["B", 1.85], ["Si", 1.69], ["Si", 0.91]], "B_at_the_top": {"height_A": 0.03, "neighbours_A": {"Si": [1.93, 1.93, 2.07, 2.12]}, "next_atom_beyond_those_A": 3.23, "Voronoi_volume_A3": 15.8, "moment_muB": 0.11}, "levels": {"r²SCAN": {"highest_filled": {"eV": 0.22, "share_near_the_defect": 0.52}, "lowest_empty": {"eV": 0.67, "share_near_the_defect": 0.47}, "cell_moment_muB": 1.0}, "HSE06": {"highest_filled": {"eV": 0.38, "share_near_the_defect": 0.53}, "lowest_empty": {"eV": 1.03, "share_near_the_defect": 0.48}, "cell_moment_muB": 1.0}}, "top_over_its_two_ends_eV": {"r²SCAN": [0.35, 0.75]}, "top_over_the_lowest_form_eV": {"r²SCAN": 1.28}}], "lowest_route_along_[1-10]": {"hops_in_a_repeat": 14, "repeat_A": {"[1-10]": 7.7, "[11-1]": 0.0}, "highest_hop": 4, "migration_barrier_eV": {"r²SCAN": 1.09, "HSE06": 1.2, "DD-PBE0": 1.16, "PBEsol": 1.32}}, "lowest_route_along_[11-1]": {"hops_in_a_repeat": 18, "repeat_A": {"[1-10]": 3.85, "[11-1]": 9.43}, "highest_hop": 6, "migration_barrier_eV": {"r²SCAN": 1.28, "HSE06": 1.39, "DD-PBE0": 1.3, "PBEsol": 1.43}}}], "result": {"in the perfect crystal": {"migration_barrier_eV": {"r²SCAN": 0.27, "HSE06": 0.32, "DD-PBE0": 0.39, "PBEsol": 0.73}}, "along [1-10]": {"migration_barrier_eV": {"r²SCAN": 1.09, "HSE06": 1.2, "DD-PBE0": 1.16, "PBEsol": 1.32}}, "along [11-1]": {"migration_barrier_eV": {"r²SCAN": 1.28, "HSE06": 1.39, "DD-PBE0": 1.3, "PBEsol": 1.43}}, "segregation_energy_eV_negative_if_bound": {"r²SCAN": -1.27, "HSE06": -1.39, "DD-PBE0": -1.2, "PBEsol": -0.88}, "easiest_top_over_the_lowest_state_in_the_perfect_crystal_eV": {"r²SCAN": -0.19, "HSE06": -0.2, "DD-PBE0": -0.04, "PBEsol": 0.44}, "easiest_direction_less_the_perfect_crystal_eV": {"r²SCAN": 0.82, "HSE06": 0.88, "DD-PBE0": 0.77, "PBEsol": 0.59}, "agreement": "The methods agree on the sign. In r²SCAN, HSE06, DD-PBE0 and PBEsol the migration barrier is higher along the boundary. They span 0.29 eV, or 33% of the largest.", "with_the_segregation_energy_counted": {"about": "That difference plus the segregation energy is the change in the activation energy of the flux that this defect carries, while it's dilute and in equilibrium with the perfect crystal. A strongly bound one soon fills its sites, and then gains less. Another defect may carry more.", "easiest_direction_less_the_perfect_crystal_eV": {"r²SCAN": -0.46, "HSE06": -0.51, "DD-PBE0": -0.43, "PBEsol": -0.29}, "agreement": "The methods agree on the sign. In r²SCAN, HSE06, DD-PBE0 and PBEsol that flux has a lower activation energy along the boundary. They span 0.22 eV, or 43% of the largest."}, "log10_rates": {"about": "The common logarithm of (kT/h) exp(−E/kT), per second, with that migration barrier as E. The prefactor is assumed, and entropies and correlation are left out, so it may be off by a few powers of ten. It's for a defect that is already there.", "at_400_C": {"easiest direction": {"r²SCAN": 5.0, "HSE06": 4.2, "DD-PBE0": 4.5, "PBEsol": 3.3, "spread": 1.7}, "perfect crystal": {"r²SCAN": 11.1, "HSE06": 10.8, "DD-PBE0": 10.2, "PBEsol": 7.7, "spread": 3.4}}, "at_1000_C": {"easiest direction": {"r²SCAN": 9.1, "HSE06": 8.7, "DD-PBE0": 8.8, "PBEsol": 8.2, "spread": 0.9}, "perfect crystal": {"r²SCAN": 12.4, "HSE06": 12.2, "DD-PBE0": 11.9, "PBEsol": 10.5, "spread": 1.9}}}}, "structures": {"of": "B as an interstitial, or on a site beside an interstitial Si atom, at the boundary, relaxed in r²SCAN", "cell_A": [[11.549, 9.4297, 0.0], [-3.8497, 9.4297, 0.0], [0.0, 0.0, 31.8957]], "boundary_at_z_A": 15.95, "symbols": "Si Si Si Si Si Si Si Si Si Si Si Si Si Si Si Si Si Si Si Si Si Si Si Si Si Si Si Si Si Si Si Si Si Si Si Si Si Si Si Si Si Si Si Si Si Si Si Si Si Si Si Si Si Si Si Si Si Si Si Si Si Si Si Si Si Si Si Si Si Si Si Si Si Si Si Si Si Si Si Si Si Si Si Si Si Si Si Si Si Si Si Si Si Si Si Si Si Si Si Si Si Si Si Si Si Si Si Si Si Si Si Si Si Si Si Si Si Si Si Si Si Si Si Si Si Si Si Si Si Si Si Si Si Si Si Si Si Si Si Si Si Si Si Si Si Si Si Si Si Si Si Si Si Si Si Si Si Si Si Si Si Si Si Si Si Si Si Si Si Si Si Si Si Si Si Si Si Si Si Si Si Si Si Si Si Si Si Si Si Si Si Si Si Si Si Si Si Si Si Si Si Si Si Si Si Si Si Si Si Si Si Si Si Si Si Si Si Si Si Si Si Si Si Si B", "lowest_form_A": [[4.71, 0.81, 0.08], [1.07, 0.82, 0.08], [6.74, 2.03, 0.44], [2.89, 2.27, 0.5], [4.88, 6.32, 1.68], [8.6, 6.32, 1.68], [5.51, 8.61, 1.72], [7.97, 8.61, 1.73], [6.74, 3.99, 31.01], [2.89, 4.15, 31.02], [4.86, 5.39, 31.42], [8.62, 5.39, 31.42], [8.56, 10.24, 0.08], [4.92, 10.25, 0.08], [10.59, 11.46, 0.44], [6.74, 11.7, 0.5], [8.73, 15.75, 1.68], [12.44, 15.75, 1.68], [9.36, 18.04, 1.72], [11.82, 18.04, 1.73], [10.59, 13.42, 31.01], [6.74, 13.58, 31.02], [8.71, 14.82, 31.42], [12.47, 14.82, 31.42], [6.73, 2.99, 2.67], [2.89, 3.17, 2.7], [2.89, 5.57, 2.74], [6.74, 5.37, 2.78], [0.99, 2.33, 3.82], [4.79, 2.33, 3.83], [4.89, 9.4, 3.87], [8.58, 9.4, 3.89], [10.59, 8.62, 4.91], [2.89, 6.27, 4.98], [6.73, 6.21, 5.0], [6.72, 8.58, 5.08], [8.66, 3.11, 6.03], [4.81, 3.1, 6.06], [8.67, 5.46, 6.1], [4.8, 5.46, 6.11], [6.74, 2.33, 7.15], [2.89, 2.31, 7.17], [10.6, 9.4, 7.18], [6.71, 9.38, 7.29], [8.68, 8.59, 8.3], [8.66, 6.24, 8.32], [4.8, 6.23, 8.34], [4.78, 8.59, 8.4], [6.75, 3.11, 9.36], [2.89, 3.1, 9.39], [6.74, 5.48, 9.46], [2.88, 5.46, 9.47], [4.84, 2.29, 10.44], [0.96, 2.25, 10.42], [8.67, 9.38, 10.51], [4.79, 9.35, 10.67], [6.76, 6.29, 11.7], [2.86, 6.26, 11.72], [6.8, 8.65, 11.77], [10.5, 8.64, 11.78], [4.86, 3.15, 12.6], [8.64, 2.99, 12.68], [4.83, 5.47, 12.73], [8.65, 5.35, 12.75], [2.95, 2.4, 13.73], [6.7, 2.38, 13.94], [3.56, 0.1, 13.92], [6.02, 0.07, 13.94], [4.74, 5.44, 15.08], [8.68, 5.33, 15.08], [6.68, 4.23, 15.69], [2.89, 4.0, 15.48], [6.81, 8.63, 16.04], [10.47, 8.63, 16.04], [4.8, 7.38, 16.41], [8.65, 7.2, 16.46], [7.58, 2.07, 16.46], [3.02, 3.13, 17.64], [5.98, 0.69, 17.57], [3.56, 0.81, 17.65], [4.83, 6.41, 18.62], [8.67, 6.32, 18.66], [8.53, 3.93, 18.64], [5.01, 4.02, 18.62], [10.58, 7.13, 19.77], [6.76, 7.13, 19.77], [6.68, 0.04, 19.75], [2.98, 0.02, 19.82], [0.97, 0.81, 20.85], [8.63, 3.19, 20.88], [4.86, 3.22, 20.87], [4.86, 0.85, 20.99], [2.89, 6.32, 21.95], [6.74, 6.33, 21.99], [2.92, 3.97, 21.98], [6.75, 3.98, 22.05], [4.8, 7.11, 23.07], [8.67, 7.12, 23.08], [0.95, 0.03, 23.11], [4.85, 0.05, 23.2], [2.88, 0.83, 24.22], [2.9, 3.18, 24.22], [6.74, 3.2, 24.28], [6.76, 0.84, 24.33], [4.8, 6.32, 25.28], [8.68, 6.32, 25.29], [4.8, 3.95, 25.38], [8.67, 3.95, 25.4], [6.74, 7.13, 26.31], [10.59, 7.16, 26.36], [2.88, 0.04, 26.43], [6.75, 0.07, 26.6], [4.78, 3.14, 27.63], [8.7, 3.14, 27.64], [4.74, 0.78, 27.7], [1.04, 0.78, 27.72], [6.74, 6.24, 28.44], [2.89, 6.43, 28.54], [6.74, 3.92, 28.66], [2.89, 4.07, 28.68], [8.59, 7.0, 29.66], [4.89, 7.0, 29.67], [7.97, 9.29, 29.86], [5.51, 9.29, 29.87], [10.58, 12.42, 2.68], [6.74, 12.6, 2.7], [6.74, 15.0, 2.74], [10.59, 14.8, 2.78], [4.84, 11.76, 3.82], [8.63, 11.76, 3.83], [8.74, 18.83, 3.87], [12.43, 18.83, 3.89], [14.44, 18.06, 4.91], [6.74, 15.7, 4.98], [10.58, 15.64, 5.0], [10.57, 18.01, 5.09], [12.52, 12.54, 6.04], [8.65, 12.53, 6.06], [12.52, 14.89, 6.1], [8.65, 14.88, 6.11], [10.59, 11.76, 7.14], [6.71, 11.74, 7.16], [14.45, 18.83, 7.18], [10.56, 18.8, 7.29], [12.53, 18.02, 8.3], [12.52, 15.67, 8.32], [8.65, 15.66, 8.34], [8.63, 18.01, 8.4], [10.6, 12.54, 9.34], [6.7, 12.53, 9.37], [10.59, 14.9, 9.45], [6.72, 14.9, 9.46], [8.66, 11.73, 10.37], [4.78, 11.69, 10.47], [12.53, 18.8, 10.51], [8.64, 18.77, 10.66], [10.61, 15.7, 11.69], [6.7, 15.71, 11.7], [10.65, 18.07, 11.75], [14.36, 18.05, 11.78], [8.65, 12.61, 12.49], [12.5, 12.4, 12.6], [8.65, 14.93, 12.72], [12.5, 14.76, 12.73], [6.81, 11.86, 13.74], [10.49, 11.83, 13.72], [7.41, 9.57, 13.92], [9.87, 9.56, 13.92], [8.64, 14.86, 15.07], [12.46, 14.64, 15.06], [10.5, 13.42, 15.47], [6.76, 13.46, 15.49], [10.66, 18.02, 16.02], [14.27, 17.87, 16.0], [8.63, 16.82, 16.4], [12.43, 16.5, 16.44], [10.51, 12.55, 17.64], [6.72, 12.56, 17.64], [9.87, 10.26, 17.67], [7.41, 10.27, 17.67], [8.66, 15.87, 18.62], [12.51, 15.67, 18.65], [12.54, 13.28, 18.68], [8.63, 13.49, 18.72], [14.42, 16.53, 19.73], [10.61, 16.53, 19.77], [10.52, 9.48, 19.81], [6.82, 9.48, 19.83], [4.8, 10.26, 20.83], [12.52, 12.59, 20.92], [8.66, 12.65, 20.94], [8.68, 10.28, 21.03], [6.74, 15.76, 21.97], [10.59, 15.75, 21.99], [6.71, 13.4, 22.01], [10.6, 13.4, 22.04], [8.66, 16.53, 23.08], [12.53, 16.54, 23.07], [4.79, 9.47, 23.1], [8.68, 9.48, 23.23], [6.71, 10.26, 24.23], [6.72, 12.62, 24.24], [10.6, 12.62, 24.27], [10.62, 10.27, 24.34], [8.65, 15.74, 25.28], [12.53, 15.74, 25.28], [8.65, 13.37, 25.38], [12.54, 13.38, 25.38], [10.59, 16.55, 26.3], [14.44, 16.6, 26.36], [6.72, 9.47, 26.44], [10.6, 9.5, 26.6], [8.63, 12.57, 27.63], [12.55, 12.57, 27.63], [8.59, 10.2, 27.7], [4.88, 10.2, 27.72], [10.59, 15.67, 28.44], [6.74, 15.86, 28.54], [10.59, 13.35, 28.65], [6.74, 13.5, 28.68], [12.44, 16.43, 29.66], [8.74, 16.43, 29.67], [11.82, 18.72, 29.86], [9.36, 18.72, 29.87], [6.76, 3.58, 17.65]], "top_of_the_easiest_route_A": [[4.71, 0.81, 0.08], [1.07, 0.82, 0.08], [6.74, 2.03, 0.44], [2.89, 2.27, 0.5], [4.88, 6.32, 1.68], [8.6, 6.32, 1.68], [5.51, 8.61, 1.72], [7.97, 8.61, 1.73], [6.74, 3.99, 31.01], [2.89, 4.15, 31.02], [4.86, 5.39, 31.42], [8.62, 5.39, 31.42], [8.56, 10.24, 0.08], [4.92, 10.25, 0.08], [10.59, 11.46, 0.44], [6.74, 11.7, 0.5], [8.73, 15.75, 1.68], [12.44, 15.75, 1.68], [9.36, 18.04, 1.72], [11.82, 18.04, 1.73], [10.59, 13.42, 31.01], [6.74, 13.58, 31.02], [8.71, 14.82, 31.42], [12.47, 14.82, 31.42], [6.74, 2.99, 2.67], [2.89, 3.18, 2.69], [2.89, 5.58, 2.74], [6.74, 5.37, 2.78], [0.99, 2.33, 3.82], [4.79, 2.33, 3.83], [4.89, 9.4, 3.86], [8.58, 9.4, 3.89], [10.6, 8.63, 4.91], [2.89, 6.27, 4.98], [6.73, 6.22, 4.99], [6.72, 8.59, 5.08], [8.67, 3.11, 6.02], [4.81, 3.11, 6.05], [8.68, 5.47, 6.08], [4.8, 5.46, 6.11], [6.75, 2.33, 7.13], [2.88, 2.32, 7.15], [10.62, 9.4, 7.18], [6.72, 9.39, 7.28], [8.69, 8.6, 8.3], [8.68, 6.25, 8.3], [4.8, 6.24, 8.34], [4.79, 8.59, 8.39], [6.76, 3.12, 9.33], [2.87, 3.12, 9.36], [6.76, 5.49, 9.43], [2.88, 5.48, 9.49], [4.83, 2.3, 10.36], [0.98, 2.27, 10.47], [8.68, 9.4, 10.5], [4.81, 9.36, 10.66], [6.79, 6.29, 11.66], [2.85, 6.28, 11.74], [6.82, 8.65, 11.75], [10.52, 8.66, 11.78], [4.83, 3.18, 12.49], [8.67, 3.0, 12.59], [4.84, 5.5, 12.69], [8.68, 5.36, 12.72], [3.0, 2.33, 13.7], [6.67, 2.44, 13.73], [3.6, 0.08, 13.89], [6.06, 0.15, 13.93], [4.99, 5.52, 15.02], [8.71, 5.3, 15.06], [6.78, 4.07, 15.46], [3.74, 3.6, 15.5], [6.83, 8.63, 16.04], [10.46, 8.64, 16.04], [4.8, 7.41, 16.4], [8.65, 7.17, 16.44], [6.66, 3.13, 17.6], [2.99, 3.03, 17.62], [6.02, 0.82, 17.66], [3.57, 0.76, 17.68], [4.8, 6.44, 18.62], [8.64, 6.25, 18.64], [8.64, 3.85, 18.68], [4.82, 4.07, 18.72], [10.54, 7.11, 19.76], [6.75, 7.1, 19.77], [6.65, 0.04, 19.8], [2.95, 0.02, 19.84], [0.94, 0.82, 20.83], [8.65, 3.16, 20.93], [4.81, 3.22, 20.94], [4.81, 0.84, 21.02], [2.88, 6.32, 21.97], [6.73, 6.32, 21.99], [2.86, 3.97, 22.01], [6.74, 3.97, 22.05], [4.79, 7.1, 23.08], [8.66, 7.11, 23.08], [0.93, 0.04, 23.1], [4.82, 0.04, 23.22], [2.86, 0.83, 24.24], [2.87, 3.18, 24.24], [6.74, 3.19, 24.28], [6.75, 0.84, 24.34], [4.79, 6.31, 25.28], [8.67, 6.31, 25.29], [4.79, 3.94, 25.38], [8.66, 3.95, 25.41], [6.73, 7.12, 26.31], [10.58, 7.16, 26.36], [2.86, 0.04, 26.44], [6.74, 0.06, 26.6], [4.77, 3.14, 27.63], [8.69, 3.14, 27.64], [4.73, 0.77, 27.7], [1.03, 0.77, 27.73], [6.73, 6.24, 28.44], [2.88, 6.43, 28.54], [6.73, 3.92, 28.66], [2.88, 4.07, 28.68], [8.58, 7.0, 29.66], [4.89, 7.0, 29.67], [7.97, 9.29, 29.86], [5.5, 9.29, 29.87], [10.59, 12.42, 2.67], [6.74, 12.6, 2.69], [6.74, 15.0, 2.74], [10.59, 14.8, 2.78], [4.84, 11.76, 3.81], [8.64, 11.76, 3.83], [8.74, 18.83, 3.87], [12.43, 18.83, 3.89], [14.45, 18.06, 4.9], [6.75, 15.7, 4.98], [10.59, 15.65, 5.0], [10.58, 18.02, 5.09], [12.52, 12.54, 6.03], [8.67, 12.54, 6.05], [12.52, 14.89, 6.1], [8.66, 14.89, 6.11], [10.61, 11.76, 7.14], [6.73, 11.75, 7.13], [14.46, 18.83, 7.17], [10.57, 18.82, 7.29], [12.54, 18.03, 8.3], [12.52, 15.68, 8.32], [8.67, 15.67, 8.35], [8.65, 18.02, 8.4], [10.62, 12.54, 9.36], [6.73, 12.55, 9.33], [10.62, 14.9, 9.47], [6.73, 14.91, 9.44], [8.66, 11.74, 10.36], [4.82, 11.69, 10.41], [12.54, 18.81, 10.51], [8.66, 18.79, 10.67], [10.65, 15.68, 11.73], [6.7, 15.73, 11.67], [10.68, 18.04, 11.75], [14.38, 18.08, 11.79], [8.65, 12.62, 12.49], [12.52, 12.42, 12.68], [8.65, 14.94, 12.7], [12.54, 14.76, 12.85], [6.81, 11.86, 13.71], [10.48, 11.87, 13.74], [7.41, 9.57, 13.92], [9.87, 9.57, 13.93], [8.55, 14.9, 15.04], [12.31, 14.68, 15.21], [10.34, 13.48, 15.46], [6.76, 13.46, 15.47], [10.65, 18.05, 16.01], [14.3, 18.03, 16.03], [8.62, 16.84, 16.39], [12.46, 16.62, 16.47], [10.45, 12.57, 17.6], [6.78, 12.55, 17.63], [9.86, 10.27, 17.67], [7.41, 10.26, 17.68], [8.64, 15.88, 18.62], [12.48, 15.74, 18.66], [12.47, 13.36, 18.54], [8.62, 13.5, 18.74], [14.4, 16.54, 19.76], [10.58, 16.53, 19.79], [10.49, 9.46, 19.81], [6.8, 9.46, 19.84], [4.79, 10.24, 20.86], [12.52, 12.61, 20.83], [8.65, 12.64, 20.94], [8.66, 10.28, 21.03], [6.72, 15.75, 21.97], [10.58, 15.74, 22.0], [6.72, 13.4, 22.04], [10.6, 13.39, 22.01], [8.64, 16.53, 23.07], [12.51, 16.54, 23.08], [4.78, 9.46, 23.12], [8.67, 9.47, 23.23], [6.7, 10.26, 24.24], [6.72, 12.61, 24.26], [10.6, 12.62, 24.26], [10.6, 10.27, 24.34], [8.64, 15.74, 25.28], [12.52, 15.74, 25.28], [8.65, 13.37, 25.38], [12.52, 13.38, 25.39], [10.58, 16.55, 26.31], [14.43, 16.59, 26.36], [6.71, 9.46, 26.45], [10.59, 9.5, 26.6], [8.63, 12.57, 27.62], [12.54, 12.57, 27.64], [8.58, 10.2, 27.7], [4.88, 10.2, 27.73], [10.58, 15.67, 28.44], [6.73, 15.86, 28.54], [10.58, 13.35, 28.66], [6.74, 13.5, 28.68], [12.43, 16.43, 29.66], [8.74, 16.43, 29.67], [11.82, 18.72, 29.86], [9.35, 18.72, 29.87], [1.89, 3.87, 16.03]]}, "notes_on_the_results": {"doubts": ["For B as an interstitial, or on a site beside an interstitial Si atom, in the perfect crystal: in r²SCAN, HSE06, DD-PBE0 and PBEsol, its lowest form has a filled level above the crystal's conduction edge, so the defect's own charge there may not be the cell's.", "For B as an interstitial, or on a site beside an interstitial Si atom, in the perfect crystal: in DD-PBE0, the program doubts its electronic state at its lowest form."]}, "run_times": ["search for forms and paths on the learned potential PET-MAD, 2 runs (225 atoms): 41 to 11,374 s each on 16 vCPUs (AMD EPYC, Intel Xeon 6975P-C).", "r²SCAN relaxations of forms, paths and saddles in the DFT code, 29 runs (225 atoms): 21 to 334 s each on one H100.", "search for forms and paths on the learned potential PET-MAD, 27 runs (217 to 225 atoms): 4 to 11,876 s each on 8 vCPUs (AMD EPYC, AMD EPYC 9755, Intel Xeon).", "force constants on the learned potential PET-MAD, from which DFT's optimiser starts, 8 runs (225 atoms): 102 to 284 s each on 8 vCPUs (AMD EPYC, AMD EPYC 9755, Intel Xeon).", "r²SCAN single point, with a search for lower electronic states, in the DFT code, 20 runs (216 to 225 atoms): 214 to 1,232 s each on 8 vCPUs (AMD EPYC, AMD EPYC 9755).", "HSE06 stresses of the perfect crystal, for its lattice, in the DFT code (2 atoms): 7 s on 16 vCPUs (AMD EPYC).", "HSE06 single point, with a search for lower electronic states, in the DFT code, 10 runs (216 to 225 atoms): 23 to 40 s each on one H100.", "r²SCAN electronic permittivity of the perfect crystal (2 atoms): 3 s on 16 vCPUs (AMD EPYC).", "DD-PBE0 stresses of the perfect crystal, for its lattice, in the DFT code (2 atoms): 12 s on 16 vCPUs (AMD EPYC).", "DD-PBE0 single point, with a search for lower electronic states, in the DFT code, 9 runs (224 to 225 atoms): 29 to 47 s each on one H100.", "PBEsol stresses of the perfect crystal, for its lattice, in the DFT code (2 atoms): 3 s on 16 vCPUs (AMD EPYC).", "PBEsol single point, with a search for lower electronic states, in the DFT code, 11 runs (216 to 225 atoms): 182 to 1,077 s each on 8 vCPUs (AMD EPYC, AMD EPYC 9755, Intel Xeon).", "r²SCAN band edges of the perfect crystal (2 atoms): 3 s on 16 vCPUs (AMD EPYC).", "HSE06 band edges of the perfect crystal (2 atoms): 5 s on 16 vCPUs (AMD EPYC).", "DD-PBE0 band edges of the perfect crystal (2 atoms): 5 s on 16 vCPUs (AMD EPYC).", "PBEsol band edges of the perfect crystal (2 atoms): 3 s on 16 vCPUs (AMD EPYC).", "r²SCAN relaxations of forms, paths and saddles in the DFT code, 13 runs (217 atoms): 221 to 12,190 s each on 8 vCPUs (AMD EPYC, Intel Xeon).", "r²SCAN single point, with a search for lower electronic states, in the DFT code, in which at least one calculation stopped for want of memory (217 atoms): 717 s on 8 vCPUs (Intel Xeon).", "r²SCAN single point, with a search for lower electronic states, in the DFT code (217 atoms): 20 s on one H200.", "HSE06 single point, with a search for lower electronic states, in the DFT code, 2 runs (217 atoms): 22 to 25 s each on one H200.", "DD-PBE0 single point, with a search for lower electronic states, in the DFT code, 3 runs (216 to 217 atoms): 27 to 37 s each on one H200.", "PBEsol single point, with a search for lower electronic states, in the DFT code, in which at least one calculation stopped for want of memory (217 atoms): 297 s on 8 vCPUs (AMD EPYC).", "PBEsol single point, with a search for lower electronic states, in the DFT code (217 atoms): 17 s on one H200."]}